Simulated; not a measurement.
{"material": "amorphous Si₆₈Y₂₀Al₁₂ oxynitride with 31% N", "family": "silicate, aluminate and oxynitride glasses", "design": {"Al": 12, "Mg": 0, "Sr": 0, "La": 0, "Y": 20, "Sc": 0, "Ta": 0, "Ti": 0, "nitrogen": 31}, "nominal_atomic_percent": {"Si": 26.22, "Y": 7.71, "Al": 4.63, "O": 42.39, "N": 19.05}, "method": "One small cell of this glass, which a learned potential quenched from the melt. r²SCAN in the DFT code relaxed the atoms without spin, in a cell whose volume the potential had set, and HSE06 was run on the result. A gap lies between a cell's highest filled and lowest empty levels at Γ, so tail and defect states count. The formation energy is from the elements' crystals and O₂ and N₂ molecules, with no correction. The quench is many orders of magnitude faster than any real melt's, and the glass has no hydrogen or pores, so a deposited film may be denser or lighter. This composition may crystallise, unmix or lose nitrogen when it is really melted.", "check_against_measurements": "None of these values has been checked against measurements.", "atoms_in_the_cell": {"Al": 4, "N": 16, "O": 35, "Si": 22, "Y": 6}, "shows_crystalline_order": false, "formation_energy_ev_per_atom": -2.453, "r2scan_gap_ev": 3.642, "hse06_gap_ev": 4.571, "relaxation": {"converged": true, "steps": 8, "energy_change_ev": -0.124, "largest_force_left_ev_per_angstrom": 0.039}, "structure_from_the_learned_potential": {"cubic_cell_side_angstrom": 10.203, "positions_angstrom": {"Al": [[5.73, 1.948, 6.351], [3.768, 6.595, 8.817], [4.321, 5.325, 1.423], [7.294, 8.857, 3.183]], "N": [[8.147, 0.329, 10.048], [3.337, 2.057, 9.253], [5.571, 1.57, 0.789], [3.46, 4.842, 8.095], [4.346, 3.628, 2.549], [10.19, 6.765, 0.62], [6.744, 5.427, 7.939], [1.1, 5.908, 6.417], [5.743, 8.529, 4.158], [9.218, 6.775, 8.08], [3.967, 2.438, 6.479], [1.781, 6.659, 9.099], [9.766, 3.175, 1.074], [5.572, 0.015, 6.718], [5.518, 4.359, 0.387], [3.507, 0.08, 4.669]], "O": [[0.112, 8.952, 9.154], [4.341, 6.807, 0.261], [7.596, 6.994, 10.175], [3.392, 0.008, 1.022], [3.845, 6.885, 5.185], [8.345, 7.706, 2.48], [9.335, 7.416, 5.332], [7.83, 3.701, 9.711], [2.485, 5.188, 1.131], [8.382, 9.735, 4.27], [2.237, 7.711, 1.897], [4.915, 6.431, 2.816], [2.366, 2.486, 4.426], [10.04, 1.245, 3.128], [6.458, 9.472, 1.72], [5.373, 9.93, 9.474], [9.903, 9.671, 6.425], [6.062, 1.148, 4.617], [9.753, 3.601, 3.778], [6.349, 5.911, 5.171], [9.375, 2.04, 6.083], [1.811, 2.669, 2.116], [5.644, 3.034, 8.22], [0.678, 0.586, 0.622], [6.862, 8.21, 8.011], [7.187, 3.005, 2.168], [1.594, 1.308, 6.458], [4.263, 8.036, 7.998], [8.724, 5.043, 6.079], [8.19, 5.261, 1.759], [6.828, 3.333, 5.879], [10.17, 1.196, 8.489], [2.077, 4.818, 3.819], [0.937, 3.911, 8.061], [0.79, 8.885, 4.082]], "Si": [[2.818, 3.515, 3.182], [3.946, 3.134, 8.037], [0.159, 7.364, 9.205], [1.694, 6.56, 0.82], [8.598, 6.722, 1.264], [0.062, 0.964, 6.88], [5.24, 6.876, 4.412], [6.675, 0.293, 0.443], [0.162, 2.731, 2.537], [6.387, 4.199, 9.149], [5.156, 9.961, 5.031], [8.251, 3.794, 1.094], [7.554, 6.851, 8.553], [7.065, 4.909, 6.256], [5.482, 9.077, 7.935], [1.805, 5.287, 7.893], [2.985, 1.424, 5.548], [9.645, 8.975, 4.973], [4.203, 0.973, 10.181], [5.595, 3.082, 1.553], [9.656, 6.339, 6.506], [9.732, 0.147, 9.757]], "Y": [[1.194, 2.634, 9.87], [1.648, 0.076, 2.551], [0.678, 3.694, 5.62], [4.487, 8.376, 1.716], [8.101, 1.948, 4.251], [1.946, 6.895, 4.403]]}}, "structure_relaxed_by_dft": {"cubic_cell_side_angstrom": 10.203, "positions_angstrom": {"Al": [[5.734, 1.952, 6.374], [3.801, 6.607, 8.8], [4.325, 5.319, 1.414], [7.292, 8.847, 3.184]], "N": [[8.157, 0.3, 10.085], [3.332, 2.073, 9.255], [5.571, 1.58, 0.763], [3.452, 4.85, 8.12], [4.364, 3.644, 2.553], [10.179, 6.745, 0.613], [6.725, 5.435, 7.955], [1.096, 5.898, 6.419], [5.759, 8.526, 4.183], [9.212, 6.781, 8.078], [3.963, 2.438, 6.494], [1.779, 6.664, 9.101], [9.783, 3.207, 1.103], [5.573, 0.036, 6.752], [5.53, 4.367, 0.383], [3.532, 0.074, 4.708]], "O": [[0.096, 8.943, 9.16], [4.363, 6.805, 0.248], [7.592, 7.002, 10.176], [3.38, 0.03, 1.03], [3.83, 6.921, 5.177], [8.346, 7.696, 2.476], [9.338, 7.42, 5.326], [7.843, 3.672, 9.705], [2.488, 5.177, 1.106], [8.386, 9.74, 4.259], [2.221, 7.704, 1.871], [4.905, 6.437, 2.813], [2.383, 2.475, 4.428], [10.052, 1.245, 3.12], [6.448, 9.501, 1.751], [5.367, 9.899, 9.513], [9.922, 9.672, 6.397], [6.078, 1.143, 4.646], [9.774, 3.599, 3.8], [6.302, 5.908, 5.192], [9.351, 2.038, 6.069], [1.818, 2.664, 2.13], [5.654, 3.031, 8.216], [0.675, 0.606, 0.586], [6.872, 8.217, 8.013], [7.192, 2.975, 2.148], [1.566, 1.364, 6.436], [4.276, 8.039, 7.964], [8.69, 5.075, 6.081], [8.158, 5.245, 1.749], [6.813, 3.346, 5.885], [10.156, 1.188, 8.466], [2.101, 4.805, 3.823], [0.937, 3.913, 8.07], [0.782, 8.873, 4.054]], "Si": [[2.844, 3.499, 3.188], [3.955, 3.143, 8.044], [0.157, 7.358, 9.203], [1.686, 6.538, 0.805], [8.584, 6.705, 1.259], [0.052, 0.968, 6.861], [5.225, 6.883, 4.404], [6.672, 0.295, 0.451], [0.177, 2.74, 2.552], [6.406, 4.185, 9.151], [5.174, 9.952, 5.06], [8.254, 3.776, 1.086], [7.551, 6.862, 8.559], [7.039, 4.919, 6.265], [5.492, 9.088, 7.956], [1.803, 5.282, 7.911], [2.989, 1.418, 5.562], [9.65, 8.977, 4.953], [4.186, 0.984, 10.178], [5.598, 3.085, 1.54], [9.651, 6.34, 6.506], [9.73, 0.15, 9.733]], "Y": [[1.2, 2.666, 9.881], [1.601, 0.034, 2.492], [0.734, 3.647, 5.617], [4.492, 8.379, 1.685], [8.096, 1.953, 4.24], [1.939, 6.879, 4.421]]}}, "run_times": ["a learned potential's quench at 7 K/ps in LAMMPS, 4 melts to a run, 4 runs (399 to 402 atoms): 4,421 to 4,470 s each on 4 vCPUs (AMD EPYC).", "a learned potential's quench of 6 small cells in LAMMPS (83 atoms): 208 s on 4 vCPUs (Intel Xeon).", "r²SCAN relaxation, 6 runs (78 to 83 atoms): 24 to 173 s each on 16 vCPUs (Intel Xeon).", "r²SCAN single point, 6 runs (78 to 83 atoms): 6 to 15 s each on 16 vCPUs (Intel Xeon).", "HSE06 single point, 6 runs (78 to 83 atoms): 15 to 54 s each on 16 vCPUs (Intel Xeon)."]}